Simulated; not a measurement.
{"formula": "RaLa2MnS5", "space_group": "I4/mcm", "property": "altermagnetism and spin splitting", "method": {"name": "r²SCAN+rVV10", "program": "dft", "known_error": "Its classing of a given order agreed with a second analysis for all 137 antiferromagnets in our tests, so it is as sure as the calculated order and structure."}, "notes": ["The values leave out spin–orbit coupling.", "The remaining notes are on the crystal's structure and ground state.", "Nearly all the compounds of Ra from which the hull is built are copies of like elements' compounds, so a missing competing phase is likelier than usual.", "Without a U, the gap in r²SCAN+rVV10 of a compound with moments on an open d shell can be several times too narrow.", "r²SCAN+rVV10 can choose the wrong magnetic order, or give one to a crystal that really has none."], "values": {"is_altermagnet": false, "largest_spin_moment_within_a_sphere_μB": 3.99}, "structure": {"cell": {"a": 8.026, "c": 13.847}, "sites": [["Ra", "4a", 0, 0, 0.25], ["La", "8h", 0.1625, 0.6625, 0], ["Mn", "4b", 0, 0.5, 0.25], ["S", "4c", 0, 0, 0], ["S", "16l", 0.15, 0.65, 0.3658]], "relaxed_in": "r²SCAN+rVV10", "starting_structure": "a guess, made by putting other elements into another crystal's structure, with its cell estimated from like compounds, by learned potentials and a fit to DFT's volumes"}, "ground_state": {"method": "r²SCAN+rVV10", "program": "dft", "energy_above_hull_meV_per_atom": 0, "magnetic_order": "antiferromagnetic"}, "notes_on_the_results": {"notes": ["In the calculated order, spins are opposed in all of the Mn–Mn pairs at 5.68 Å and in all at 6.92 Å. The real crystal's pattern can be another.", "It isn't an altermagnet, since an inversion takes one spin's atoms to the other's, which makes the two spins' bands the same at every k-point. None of the orders that were searched is one."]}}